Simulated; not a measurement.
{"formula": "KAcSe4", "space_group": "P4/nbm", "property": "Bader charges", "method": {"name": "r²SCAN+rVV10, with Bader's analysis of the density", "program": "our DFT code", "known_error": "In our tests on over 100 crystals, our DFT code's and VASP's mean charges of an element differed by 0.01 e in the median, and by about 0.3 e at most, in perchlorates, where our DFT code's match a calculation with all the electrons."}, "notes": ["A Bader charge is not an oxidation state: in a salt it's usually smaller, and in an alloy it also counts how the atoms share the space.", "Our own script averages the atoms' charges, and gives any maximum of the density on a bond between two like atoms of a non-metal or metalloid to those atoms.", "The values leave out spin–orbit coupling.", "The remaining notes are on the crystal's structure and ground state.", "The gap in r²SCAN+rVV10 is typically 20 to 30% too narrow, by our tests."], "values": {"mean_charges_e": {"K": 0.82, "Ac": 1.97, "Se": -0.7}, "mean_basin_volumes_Å3": {"K": 21.7, "Ac": 24.7, "Se": 33.2}}, "structure": {"origin_choice": 2, "cell": {"a": 6.534, "c": 8.395}, "sites": [["K", "2a", 0.25, 0.25, 0], ["Ac", "2b", 0.25, 0.25, 0.5], ["Se", "8m", 0.1203, 0.8797, 0.2716]], "relaxed_in": "r²SCAN+rVV10", "starting_structure": "a guess, made by putting other elements into another crystal's structure, and relaxing or resizing it with learned potentials"}, "ground_state": {"method": "r²SCAN+rVV10", "program": "our DFT code", "energy_above_hull_meV_per_atom": 25, "magnetic_order": "none"}, "run_times": {"this_property": ["Our DFT code, r²SCAN+rVV10 single point with Bader charges (12 atoms, 96 k-points): 37 s on 4 vCPUs (Intel Xeon)."]}}